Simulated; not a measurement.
{"material": "P-31c Ti₃O(0001) on P-3m1 La₂O₂S(0001)", "family": "metals on semiconductors and insulators", "design": {"substrate": "La2O2S", "film": "Ti3O", "fit": 1}, "method": "One abrupt interface between two stoichiometric slabs in vacuum, at 0 K, with the film strained to the substrate. Indices are on the axes of each space group's standard setting. Each crystal was relaxed beforehand in r²SCAN+rVV10 in VASP. The learned potential PET-MAD ranked its faces and endings, and with D3 chose the arrangement, and but for magnetic metals and some other magnets set the film's thinning and inner displacements and each slab's far face, which DFT holds as they are. r²SCAN+rVV10 in our DFT code (PAW, 480 eV, dipole correction) relaxed up to 6 Å on each side of the interface, and the same atoms of each slab alone, for up to three pairs of endings. The values are those of the pair with the highest work of separation less the cost of its two cuts, which is the potential's less what the bare slabs gain in DFT. Band edges are those of the unstrained bulk crystals in HSE06, plus any spin–orbit shift from r²SCAN in VASP, lined up by the atoms' potentials in each slab's middle, and followed to the interface along any field there.", "check_against_measurements": {"summary": "The barriers were compared with published measurements on 249 pairs, whatever face was measured and with a pair's two barriers related by its measured gap, and were 0.45 eV off for electrons and 0.53 for holes (root mean square), with the largest misses on wide gaps. Their differences between two substrates under one metal beat predicting none, though for electrons only narrowly without the gaps of over 5 eV, but those between two metals on one substrate didn't: they were 0.44 eV off against 0.38, though 70% of those measured at 0.2 eV or more had the right sign. The works were compared with those of 62 pairs, mostly from liquid drops on ceramics or glass and then raised by 28% (the median by which the solid metals' calculated surface energies exceed their liquids' measured surface tensions), and were 0.76 J/m² too high on average, most of all on nitrides, SiC and diamond, and their differences were worse than predicting none (1.04 against 0.54 J/m²). The dipole is unchecked. Where two metals' barriers were calculated to differ by 0.65 eV or more, the measured difference was typically a third of that, so a ranking of metals is the calculation's, and may not hold in real contacts. The 25 electron barriers that were calculated at 0.6 eV or less, with 1.5 eV or more for holes, were 0.5 eV too low on average. About a fifth of the library was added after this comparison: most of its magnets, ordered alloys and semimetals, every crystal of over 24 atoms, and those with Pr, Nd or a noble gas. Eleven electron barriers with those metals, seven of them Cr's, were then 0.77 eV off, or 0.43 without Cr on BN, which was 2.2 eV too low. Three more were stopped unfinished.", "properties": {"electron barrier": {"bar": "missed, with an error in a change of substrate of 0.63 eV, against a bar of 0.40 and 1.31 for predicting no change", "least_change_taken_as_resolved": "0.65 eV"}, "hole barrier": {"bar": "missed, with an error in a change of substrate of 0.80 eV, against a bar of 0.40 and 1.71 for predicting no change", "least_change_taken_as_resolved": "0.8 eV"}}, "failed": {"a barrier's change between two metals on one substrate": "an error of 0.44 eV, against a bar of 0.40 and 0.38 for predicting no change", "work of separation": "an error in a change of 1.04 J/m², against a bar of 0.45 and 0.54 for predicting no change"}}, "known_limit": "Against measurements of liquid metals on crystals with a gap, this method's works of separation did worse than predicting no change. They are those of ideal, clean faces, and can be many times the measured ones, above all on diamond, SiC and nitrides.", "warnings": ["Nothing tests how far the two crystals would react in time, or whether this interface could be grown. Other faces, endings or oxygen contents can give very different values."], "caution": "Some of these results are doubtful; see the notes after them.", "substrate": {"formula": "La2O2S", "space_group": "P-3m1", "lattice_lengths_A": [4.042, 4.042, 6.931], "face": "(0001)", "cells_in_the_ending": 1, "outer_planes_before_relaxing": "O, La at 0.6 Å, S at 2.6 Å", "on_the_relaxed_bare_face": "each element's outermost atom lies at a depth of 0.0 Å for O, 0.6 Å for La and 2.5 Å for S", "hse06_gap_eV": 4.08, "r2scan_rvv10_gap_without_spin_orbit_coupling_eV": 3.34, "spin_orbit_coupling_included": true, "bare_ionisation_energy_eV": 5.58, "bare_electron_affinity_eV": 1.5}, "film": {"formula": "Ti3O", "space_group": "P-31c", "lattice_lengths_A": [5.127, 5.127, 9.462], "face": "(0001)", "cells_in_the_ending": 1, "outer_planes_before_relaxing": "Ti₃, Ti₃ at 2.2 Å", "on_the_relaxed_bare_face": "each element's outermost atom lies at a depth of 0.0 Å for Ti and 3.4 Å for O", "note": "The lattice lengths are the unstrained crystal's, and the bare levels the strained film's.", "bare_work_function_eV": 4.42}, "fit": "4 cells of Ti₃O(0001) on 7 of La₂O₂S(0001), with [2-1-10] along [5-4-10], in 99.1 Å² and 201 atoms; the film is strained by +4.3% and +4.3% in the plane and −2.4% along its normal", "values": {"electron_barrier_eV": 0.66, "hole_barrier_eV": 3.42, "work_of_separation_J_per_m2": 2.2, "shortest_distance_across_A": 1.95, "interface_dipole_eV": 2.26}, "standard_errors": {}, "definitions": {"electron_barrier_eV": "The substrate's conduction edge less the Fermi level.", "hole_barrier_eV": "The Fermi level less the substrate's valence edge.", "work_of_separation_J_per_m2": "The energy to part the interface into two relaxed slabs, with the film still strained.", "shortest_distance_across_A": "The shortest distance between an atom of the substrate and one of the film.", "interface_dipole_eV": "How far joining raises the film's levels against the substrate's, from where a common vacuum level puts them."}, "search": ["the learned potential PET-MAD, with D3's dispersion, relaxed 96 placings of 3 pairs of endings, and has a work of separation of 2.51 J/m² for this one", "La₂O₂S ends, before relaxing and in one cell of its face, in O, La at 0.6 Å, S at 2.6 Å", "Ti₃O ends, before relaxing and in one cell of its face, in Ti₃, Ti₃ at 2.2 Å"], "other_endings": ["in the same DFT with Ti₃O ending in O, Ti₃ at 1.3 Å (the cut goes through a plane of O₂, and leaves it partly filled, with O), which ranks 0.53 J/m² behind: electron barrier 0.56 eV, hole barrier 3.52 eV, dipole +1.93 eV and work of separation 1.50 J/m², with a bare work function of 3.99 eV for Ti₃O and Ti–O nearest across (its joined cell's furthest atom, of O, moved 1.67 Å; less sure, for a rearranged joined cell and the start of a reaction or of mixing)", "in the same DFT with Ti₃O ending in O₂, Ti₃ at 1.3 Å, which ranks 1.05 J/m² behind: electron barrier 0.72 eV, hole barrier 3.36 eV, dipole +2.13 eV and work of separation 1.15 J/m², with a bare work function of 4.35 eV for Ti₃O and Ti–O nearest across (its joined cell's furthest atom, of O, moved 4.63 Å; less sure, for a rearranged joined cell and the start of a reaction or of mixing)"], "bonding": "shortest distance across 1.95 Å (Ti–O, the film's atom first); contacts within 1.17 times their covalent radii and 0.7 Å of both atoms' shortest: Ti–O 17.2 per nm² at 1.95–2.36 Å", "structure": {"cell_A": [[-2.021, 10.502, 0.0], [-8.085, -7.002, 0.0], [0.0, 0.0, 48.0]], "symbols": "O La S La O O La S La O O La S La O O La S La O O La S La O O La S La O O La S La O O La S La O O La S La O O La S La O O La S La O O La S La O O La S La O O La S La O O La S La O O La S La O O La S La O O La S La O O La S La O O La S La O O La S La O O O Ti Ti Ti Ti Ti Ti O O Ti Ti Ti Ti Ti Ti O O Ti Ti Ti Ti Ti Ti O O Ti Ti Ti Ti Ti Ti O O Ti Ti Ti Ti Ti Ti O O Ti Ti Ti Ti Ti Ti O O Ti Ti Ti Ti Ti Ti O O Ti Ti Ti Ti Ti Ti O O Ti Ti Ti Ti Ti Ti O O Ti Ti Ti Ti Ti Ti O O Ti Ti Ti Ti Ti Ti O O Ti Ti Ti Ti Ti Ti", "substrate_atoms": 105, "positions_from_the_learned_potential_A": [[-6.07, -1.17, 7.36], [-4.05, -2.34, 7.93], [-6.07, -3.5, 9.9], [-6.07, -1.17, 11.86], [-4.04, -2.33, 12.49], [-6.06, -1.17, 14.27], [-4.04, -2.33, 14.9], [-6.06, -3.5, 16.84], [-6.06, -1.17, 18.79], [-4.04, -2.33, 19.42], [-6.06, -1.17, 21.2], [-4.05, -2.32, 21.78], [-6.09, -3.49, 23.78], [-6.05, -1.15, 25.63], [-4.2, -2.58, 26.96], [-8.09, 2.33, 7.36], [-6.07, 1.16, 7.93], [-8.09, 0.0, 9.9], [-8.09, 2.33, 11.86], [-6.06, 1.17, 12.49], [-8.08, 2.33, 14.27], [-6.06, 1.17, 14.9], [-8.08, -0.0, 16.84], [-8.08, 2.33, 18.79], [-6.06, 1.17, 19.42], [-8.08, 2.33, 21.2], [-6.06, 1.16, 21.79], [-8.09, -0.05, 23.78], [-8.12, 2.34, 25.54], [-6.2, 1.19, 26.2], [-4.05, 2.33, 7.36], [-2.03, 1.16, 7.93], [-4.05, 0.0, 9.9], [-4.05, 2.33, 11.86], [-2.02, 1.17, 12.49], [-4.04, 2.33, 14.27], [-2.02, 1.17, 14.9], [-4.04, -0.0, 16.84], [-4.04, 2.33, 18.79], [-2.02, 1.17, 19.42], [-4.04, 2.33, 21.2], [-2.03, 1.16, 21.79], [-4.02, -0.01, 23.86], [-4.1, 2.27, 25.65], [-1.91, 1.39, 26.97], [-6.07, 5.83, 7.36], [-4.05, 4.66, 7.93], [-6.07, 3.5, 9.9], [-6.07, 5.83, 11.86], [-4.04, 4.67, 12.49], [-6.06, 5.83, 14.27], [-4.04, 4.67, 14.9], [-6.06, 3.5, 16.84], [-6.06, 5.83, 18.79], [-4.04, 4.67, 19.42], [-6.06, 5.83, 21.2], [-4.04, 4.67, 21.78], [-6.02, 3.53, 23.78], [-6.04, 5.91, 25.46], [-4.29, 5.33, 27.06], [-8.09, -4.67, 7.36], [-8.09, 4.66, 7.93], [-0.0, 0.0, 9.9], [-8.09, -4.67, 11.86], [-8.08, 4.67, 12.49], [-8.08, -4.67, 14.27], [-8.08, 4.67, 14.9], [0.0, 0.0, 16.84], [-8.08, -4.67, 18.79], [-8.08, 4.67, 19.42], [-8.08, -4.67, 21.2], [-8.09, 4.67, 21.78], [-0.04, -0.02, 23.76], [-8.05, -4.8, 25.57], [-7.5, 4.84, 27.02], [-2.03, 5.83, 7.36], [-8.09, -2.34, 7.93], [-2.03, 3.5, 9.9], [-2.03, 5.83, 11.86], [-8.08, -2.33, 12.49], [-2.02, 5.83, 14.27], [-8.08, -2.33, 14.9], [-2.02, 3.5, 16.84], [-2.02, 5.83, 18.79], [-8.08, -2.33, 19.42], [-2.02, 5.83, 21.2], [-8.09, -2.34, 21.79], [-2.01, 3.47, 23.87], [-2.11, 5.88, 25.54], [-7.36, -3.14, 27.14], [-2.03, -1.17, 7.36], [-2.03, 8.17, 7.93], [-4.05, 7.0, 9.9], [-2.03, -1.17, 11.86], [-2.02, 8.17, 12.49], [-2.02, -1.17, 14.27], [-2.02, 8.17, 14.9], [-4.04, 7.0, 16.84], [-2.02, -1.17, 18.79], [-2.02, 8.17, 19.42], [-2.02, -1.17, 21.2], [-2.02, 8.17, 21.78], [-4.05, 7.08, 23.77], [-1.98, -1.15, 25.72], [-1.94, 8.08, 26.21], [-4.29, 5.48, 40.64], [-7.32, 4.9, 40.63], [-6.89, -4.93, 39.73], [-7.12, 3.2, 39.73], [-5.95, 5.94, 39.73], [-4.67, 7.2, 37.48], [-4.59, -0.95, 37.48], [-5.65, -3.8, 37.48], [-4.3, 5.48, 36.3], [-4.3, -2.69, 36.3], [-5.94, 6.1, 35.09], [-5.97, -2.16, 35.09], [-3.0, -1.51, 35.09], [-5.7, -3.9, 32.88], [-5.66, 4.39, 32.89], [-8.61, 3.72, 32.89], [-4.32, 5.49, 31.67], [-7.33, 4.91, 31.66], [-7.0, -4.99, 30.45], [-6.99, 3.16, 30.5], [-5.98, 6.02, 30.43], [-4.69, 7.14, 28.25], [-4.56, -1.07, 28.38], [-5.74, -3.84, 28.22], [-3.28, 0.23, 40.64], [-6.31, -0.35, 40.63], [-7.9, 0.32, 39.73], [-6.11, -2.05, 39.73], [-4.94, 0.68, 39.73], [-3.66, 1.95, 37.48], [-5.6, 4.3, 37.48], [-6.66, 1.45, 37.48], [-3.28, 0.23, 36.3], [-5.31, 2.57, 36.3], [-4.93, 0.85, 35.09], [-6.98, 3.1, 35.09], [-4.01, 3.75, 35.09], [-6.69, 1.35, 32.88], [-4.62, -0.9, 32.9], [-7.59, -1.52, 32.9], [-3.26, 0.22, 31.72], [-6.32, -0.37, 31.68], [-7.95, 0.3, 30.43], [-6.04, -2.1, 30.48], [-4.93, 0.7, 30.55], [-3.44, 1.65, 28.44], [-5.69, 4.3, 28.26], [-6.31, 1.29, 28.13], [-7.33, -3.27, 40.64], [-2.27, 3.15, 40.63], [-3.86, 3.82, 39.73], [-2.07, 1.45, 39.73], [-0.9, 4.18, 39.73], [-7.7, -1.55, 37.48], [-1.56, 7.8, 37.48], [-2.62, 4.95, 37.48], [-7.33, -3.27, 36.3], [-1.27, 6.07, 36.3], [-0.89, 4.35, 35.09], [-2.93, 6.6, 35.09], [-8.05, 0.24, 35.09], [-2.68, 4.87, 32.91], [-0.6, 2.63, 32.91], [-3.58, 1.97, 32.91], [-7.33, -3.26, 31.69], [-2.29, 3.18, 31.73], [-3.93, 3.75, 30.47], [-1.96, 1.44, 30.61], [-0.93, 4.32, 30.57], [-7.75, -1.57, 28.35], [-1.79, 8.02, 28.15], [-2.76, 4.98, 28.41], [-8.34, 1.98, 40.64], [-3.28, 8.4, 40.63], [-2.85, -1.43, 39.73], [-3.08, 6.7, 39.73], [-1.91, 9.44, 39.73], [-8.72, 3.7, 37.48], [-0.55, 2.55, 37.48], [-1.61, -0.3, 37.48], [-8.34, 1.98, 36.3], [-0.25, 0.82, 36.3], [-1.9, 9.6, 35.09], [-1.92, 1.34, 35.09], [-7.04, -5.01, 35.09], [-1.64, -0.41, 32.91], [-1.59, 7.85, 32.88], [-4.59, 7.24, 32.87], [-8.3, 1.98, 31.69], [-3.27, 8.41, 31.69], [-2.8, -1.42, 30.4], [-3.0, 6.69, 30.5], [-1.88, 9.54, 30.58], [-8.52, 3.73, 28.38], [-0.78, 2.83, 28.35], [-1.22, 0.04, 28.4]], "relaxed_positions_A": [[-6.07, -1.17, 7.36], [-4.05, -2.34, 7.93], [-6.07, -3.5, 9.9], [-6.07, -1.17, 11.86], [-4.04, -2.33, 12.49], [-6.06, -1.17, 14.27], [-4.04, -2.33, 14.9], [-6.06, -3.5, 16.84], [-6.06, -1.17, 18.79], [-4.04, -2.33, 19.42], [-6.06, -1.17, 21.2], [-4.05, -2.33, 21.83], [-6.11, -3.52, 23.79], [-6.04, -1.16, 25.65], [-4.19, -2.58, 27.05], [-8.09, 2.33, 7.36], [-6.07, 1.16, 7.93], [-8.09, 0.0, 9.9], [-8.09, 2.33, 11.86], [-6.06, 1.17, 12.49], [-8.08, 2.33, 14.27], [-6.06, 1.17, 14.9], [-8.08, 0.0, 16.84], [-8.08, 2.33, 18.79], [-6.06, 1.17, 19.42], [-8.08, 2.33, 21.2], [-6.07, 1.16, 21.84], [-8.12, -0.06, 23.78], [-8.15, 2.33, 25.54], [-6.21, 1.2, 26.17], [-4.05, 2.33, 7.36], [-2.03, 1.16, 7.93], [-4.05, 0.0, 9.9], [-4.05, 2.33, 11.86], [-2.02, 1.17, 12.49], [-4.04, 2.33, 14.27], [-2.02, 1.17, 14.9], [-4.04, 0.0, 16.84], [-4.04, 2.33, 18.79], [-2.02, 1.17, 19.42], [-4.04, 2.33, 21.2], [-2.03, 1.17, 21.83], [-4.03, -0.04, 23.79], [-4.09, 2.22, 25.62], [-1.89, 1.32, 27.06], [-6.07, 5.83, 7.36], [-4.05, 4.66, 7.93], [-6.07, 3.5, 9.9], [-6.07, 5.83, 11.86], [-4.04, 4.67, 12.49], [-6.06, 5.83, 14.27], [-4.04, 4.67, 14.9], [-6.06, 3.5, 16.84], [-6.06, 5.83, 18.79], [-4.04, 4.67, 19.42], [-6.06, 5.83, 21.2], [-4.04, 4.67, 21.83], [-6.04, 3.54, 23.78], [-6.03, 5.94, 25.52], [-4.24, 5.45, 27.21], [-8.09, -4.67, 7.36], [-8.09, 4.66, 7.93], [-0.0, 0.0, 9.9], [-8.09, -4.67, 11.86], [-8.08, 4.67, 12.49], [-8.08, -4.67, 14.27], [-8.08, 4.67, 14.9], [0.0, 0.0, 16.84], [-8.08, -4.67, 18.79], [-8.08, 4.67, 19.42], [-8.08, -4.67, 21.2], [-8.09, 4.67, 21.83], [-0.08, -0.01, 23.78], [-8.07, -4.79, 25.67], [-7.43, 4.85, 27.1], [-2.03, 5.83, 7.36], [-8.09, -2.34, 7.93], [-2.03, 3.5, 9.9], [-2.03, 5.83, 11.86], [-8.08, -2.33, 12.49], [-2.02, 5.83, 14.27], [-8.08, -2.33, 14.9], [-2.02, 3.5, 16.84], [-2.02, 5.83, 18.79], [-8.08, -2.33, 19.42], [-2.02, 5.83, 21.2], [-8.09, -2.34, 21.83], [-2.02, 3.46, 23.83], [-2.12, 5.89, 25.6], [-7.3, -3.11, 27.23], [-2.03, -1.17, 7.36], [-2.03, 8.17, 7.93], [-4.05, 7.0, 9.9], [-2.03, -1.17, 11.86], [-2.02, 8.17, 12.49], [-2.02, -1.17, 14.27], [-2.02, 8.17, 14.9], [-4.04, 7.0, 16.84], [-2.02, -1.17, 18.79], [-2.02, 8.17, 19.42], [-2.02, -1.17, 21.2], [-2.02, 8.17, 21.83], [-4.04, 7.07, 23.75], [-2.06, -1.15, 25.75], [-2.08, 8.05, 26.38], [-4.23, 5.51, 40.72], [-7.26, 4.93, 40.72], [-6.82, -4.9, 39.82], [-7.05, 3.23, 39.82], [-5.88, 5.96, 39.82], [-4.6, 7.23, 37.57], [-4.52, -0.93, 37.57], [-5.58, -3.78, 37.57], [-4.23, 5.51, 36.39], [-4.23, -2.66, 36.39], [-5.87, 6.13, 35.18], [-5.9, -2.13, 35.18], [-2.93, -1.48, 35.18], [-5.62, -3.88, 32.96], [-5.59, 4.41, 32.96], [-8.54, 3.74, 32.98], [-4.25, 5.52, 31.74], [-7.27, 4.91, 31.74], [-6.94, -4.98, 30.53], [-6.93, 3.16, 30.56], [-5.93, 6.03, 30.48], [-4.68, 7.13, 28.27], [-4.56, -1.05, 28.43], [-5.71, -3.82, 28.24], [-3.21, 0.26, 40.72], [-6.25, -0.32, 40.72], [-7.83, 0.35, 39.82], [-6.04, -2.02, 39.82], [-4.87, 0.71, 39.82], [-3.59, 1.98, 37.57], [-5.53, 4.33, 37.57], [-6.59, 1.48, 37.57], [-3.22, 0.26, 36.39], [-5.24, 2.59, 36.39], [-4.86, 0.88, 35.18], [-6.91, 3.12, 35.18], [-3.94, 3.78, 35.18], [-6.63, 1.37, 32.96], [-4.56, -0.88, 32.96], [-7.53, -1.51, 32.98], [-3.22, 0.25, 31.78], [-6.24, -0.36, 31.78], [-7.87, 0.31, 30.55], [-5.99, -2.1, 30.57], [-4.89, 0.75, 30.59], [-3.44, 1.72, 28.46], [-5.63, 4.26, 28.28], [-6.34, 1.26, 28.11], [-7.26, -3.24, 40.72], [-2.2, 3.18, 40.72], [-3.79, 3.85, 39.82], [-2.0, 1.48, 39.82], [-0.83, 4.21, 39.82], [-7.64, -1.52, 37.57], [-1.49, 7.83, 37.57], [-2.55, 4.98, 37.57], [-7.26, -3.24, 36.39], [-1.2, 6.1, 36.39], [-0.82, 4.38, 35.18], [-2.87, 6.63, 35.18], [-7.99, 0.27, 35.18], [-2.61, 4.91, 32.98], [-0.53, 2.64, 32.99], [-3.53, 2.0, 32.99], [-7.27, -3.26, 31.78], [-2.23, 3.21, 31.81], [-3.86, 3.79, 30.55], [-1.92, 1.49, 30.66], [-0.88, 4.35, 30.64], [-7.67, -1.51, 28.42], [-1.52, 7.98, 28.25], [-2.7, 4.93, 28.47], [-8.27, 2.01, 40.72], [-3.21, 8.43, 40.72], [-2.78, -1.4, 39.82], [-3.01, 6.73, 39.82], [-1.84, 9.47, 39.82], [-8.65, 3.73, 37.57], [-0.48, 2.58, 37.57], [-1.54, -0.27, 37.57], [-8.27, 2.01, 36.39], [-0.19, 0.84, 36.39], [-1.83, 9.63, 35.18], [-1.86, 1.37, 35.18], [-6.97, -4.98, 35.18], [-1.58, -0.38, 32.97], [-1.54, 7.87, 32.96], [-4.53, 7.26, 32.94], [-8.24, 2.01, 31.79], [-3.22, 8.43, 31.75], [-2.74, -1.37, 30.45], [-2.93, 6.72, 30.53], [-1.81, 9.54, 30.63], [-8.48, 3.74, 28.44], [-0.72, 2.84, 28.43], [-1.15, 0.06, 28.45]], "largest_force_eV_per_A": 0.042}, "notes_on_the_results": {"warnings": ["The joined cell has rearranged, moving an atom of O in La₂O₂S by 1.4 Å, and another search could end elsewhere."]}, "run_times": ["structure search with the learned potential PET-MAD and D3 (201 atoms): 642 s on 16 vCPUs (AMD EPYC).", "r²SCAN+rVV10 potentials and edges of a bulk crystal in our DFT code (5 atoms): 5 s on 16 vCPUs (AMD EPYC).", "HSE06 band edges of a bulk crystal in our DFT code (5 atoms): 8 s on 16 vCPUs (AMD EPYC).", "r²SCAN+rVV10 relaxation of a slab in our DFT code, 7 runs (96 to 201 atoms): 69 to 1,606 s each on 16 vCPUs (AMD EPYC, Intel Xeon).", "r²SCAN+rVV10 single point of a slab in our DFT code, 3 runs (201 atoms): 341 to 488 s each on 60 vCPUs (Intel Xeon).", "r²SCAN+rVV10 single point of a slab in our DFT code, 4 runs (96 to 105 atoms): 57 to 220 s each on 16 vCPUs (AMD EPYC)."]}